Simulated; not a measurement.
{"material": "amorphous Mg₆₄Si₃₆ oxide", "family": "silicate, aluminate and oxynitride glasses", "design": {"Al": 0, "Mg": 64, "Sr": 0, "La": 0, "Y": 0, "Sc": 0, "Ta": 0, "Ti": 0, "nitrogen": 0}, "nominal_atomic_percent": {"Mg": 27.12, "Si": 15.25, "O": 57.63}, "method": "One small cell of this glass, which a learned potential quenched from the melt. r²SCAN in the DFT code relaxed the atoms without spin, in a cell whose volume the potential had set, and HSE06 was run on the result. A gap lies between a cell's highest filled and lowest empty levels at Γ, so tail and defect states count. The formation energy is from the elements' crystals and O₂ and N₂ molecules, with no correction. The quench is many orders of magnitude faster than any real melt's, and the glass has no hydrogen or pores, so a deposited film may be denser or lighter. This composition may crystallise or unmix when it is really melted.", "check_against_measurements": "None of these values has been checked against measurements.", "atoms_in_the_cell": {"Mg": 22, "O": 46, "Si": 12}, "shows_crystalline_order": false, "formation_energy_ev_per_atom": -2.942, "r2scan_gap_ev": 4.206, "hse06_gap_ev": 5.307, "relaxation": {"converged": true, "steps": 4, "energy_change_ev": -0.047, "largest_force_left_ev_per_angstrom": 0.029}, "structure_from_the_learned_potential": {"cubic_cell_side_angstrom": 9.881, "positions_angstrom": {"Mg": [[6.13, 8.824, 2.482], [3.049, 8.651, 2.711], [8.041, 0.347, 6.976], [6.226, 4.317, 0.156], [3.514, 4.088, 8.103], [0.864, 6.147, 3.606], [5.882, 3.49, 4.527], [0.388, 8.2, 7.505], [5.091, 6.988, 8.993], [2.456, 3.576, 3.852], [5.68, 6.834, 4.93], [0.724, 0.504, 4.996], [8.77, 5.946, 6.305], [9.865, 1.041, 9.765], [0.888, 1.728, 2.382], [7.961, 5.147, 3.252], [3.278, 8.745, 6.412], [9.441, 3.916, 8.105], [1.422, 5.935, 9.03], [4.765, 1.005, 1.106], [5.021, 1.483, 7.044], [8.471, 6.646, 9.694]], "O": [[1.603, 0.211, 6.746], [1.598, 7.563, 5.996], [4.919, 0.43, 2.993], [9.442, 9.105, 3.697], [6.804, 5.707, 6.232], [4.603, 7.422, 2.999], [8.938, 6.584, 4.417], [5.186, 5.102, 8.283], [3.246, 2.249, 7.545], [2.474, 2.696, 1.969], [2.743, 4.548, 9.821], [5.4, 6.037, 0.899], [2.132, 0.565, 9.208], [0.669, 2.474, 4.227], [0.573, 2.244, 8.213], [3.876, 8.491, 8.323], [5.779, 3.245, 6.494], [7.746, 4.624, 1.336], [7.484, 4.111, 8.392], [3.648, 4.849, 2.402], [9.506, 6.462, 7.989], [4.461, 0.251, 5.643], [2.345, 5.388, 7.35], [2.206, 5.302, 4.703], [9.879, 4.878, 9.836], [4.038, 6.915, 5.898], [8.87, 1.436, 5.706], [8.643, 9.726, 8.838], [5.93, 5.307, 3.543], [8.769, 7.684, 1.507], [4.772, 2.988, 0.693], [2.477, 0.327, 3.902], [9.482, 2.518, 1.116], [9.418, 4.086, 6.125], [6.923, 8.237, 4.19], [0.058, 4.71, 2.636], [1.385, 7.658, 2.543], [6.462, 9.864, 0.776], [6.348, 0.403, 7.99], [7.841, 3.368, 4.161], [8.735, 8.578, 6.155], [6.865, 7.78, 9.053], [3.594, 9.185, 0.931], [1.555, 7.897, 9.283], [4.104, 2.556, 4.335], [0.503, 0.049, 1.487]], "Si": [[4.887, 5.932, 2.412], [2.557, 6.227, 5.987], [7.042, 9.394, 9.208], [1.891, 1.415, 7.818], [6.37, 4.544, 7.285], [3.372, 3.75, 1.166], [9.136, 2.899, 5.047], [9.312, 4.112, 1.259], [2.779, 8.938, 9.447], [0.072, 8.543, 2.15], [3.991, 0.929, 4.235], [8.461, 8.152, 4.622]]}}, "structure_relaxed_by_dft": {"cubic_cell_side_angstrom": 9.881, "positions_angstrom": {"Mg": [[6.127, 8.821, 2.499], [3.036, 8.662, 2.703], [8.042, 0.333, 6.975], [6.234, 4.318, 0.156], [3.508, 4.087, 8.096], [0.866, 6.135, 3.578], [5.89, 3.488, 4.518], [0.391, 8.194, 7.508], [5.101, 6.993, 8.968], [2.448, 3.57, 3.861], [5.688, 6.823, 4.946], [0.709, 0.5, 5.002], [8.777, 5.951, 6.295], [9.86, 1.048, 9.759], [0.841, 1.774, 2.371], [7.967, 5.143, 3.244], [3.266, 8.747, 6.412], [9.462, 3.952, 8.087], [1.443, 5.938, 9.041], [4.762, 0.995, 1.123], [5.032, 1.482, 7.049], [8.492, 6.651, 9.69]], "O": [[1.597, 0.222, 6.75], [1.608, 7.56, 6.015], [4.912, 0.42, 3.01], [9.434, 9.121, 3.696], [6.814, 5.687, 6.223], [4.584, 7.418, 3.005], [8.943, 6.583, 4.404], [5.191, 5.087, 8.277], [3.259, 2.232, 7.563], [2.475, 2.683, 1.978], [2.765, 4.547, 9.827], [5.398, 6.045, 0.893], [2.104, 0.563, 9.214], [0.655, 2.461, 4.227], [0.576, 2.265, 8.207], [3.867, 8.497, 8.324], [5.797, 3.236, 6.488], [7.759, 4.666, 1.319], [7.498, 4.119, 8.387], [3.646, 4.847, 2.409], [9.511, 6.455, 7.977], [4.473, 0.249, 5.651], [2.337, 5.379, 7.346], [2.191, 5.301, 4.707], [0.014, 4.882, 9.827], [4.037, 6.903, 5.901], [8.847, 1.449, 5.718], [8.649, 9.705, 8.838], [5.93, 5.313, 3.533], [8.773, 7.701, 1.492], [4.778, 2.982, 0.708], [2.484, 0.31, 3.934], [9.442, 2.532, 1.093], [9.414, 4.091, 6.112], [6.925, 8.225, 4.195], [0.064, 4.688, 2.623], [1.377, 7.665, 2.542], [6.462, 9.846, 0.787], [6.354, 0.414, 8.017], [7.84, 3.367, 4.152], [8.739, 8.558, 6.151], [6.879, 7.774, 9.038], [3.583, 9.189, 0.931], [1.546, 7.897, 9.289], [4.101, 2.551, 4.349], [0.516, 0.07, 1.496]], "Si": [[4.881, 5.936, 2.407], [2.549, 6.225, 5.989], [7.05, 9.384, 9.221], [1.886, 1.417, 7.826], [6.378, 4.535, 7.283], [3.38, 3.741, 1.177], [9.124, 2.899, 5.048], [9.312, 4.128, 1.238], [2.768, 8.941, 9.447], [0.073, 8.559, 2.144], [3.988, 0.925, 4.251], [8.473, 8.151, 4.613]]}}, "run_times": ["a learned potential's quench at 7 K/ps in LAMMPS, 4 melts to a run, 4 runs (399 to 401 atoms): 5,017 to 5,104 s each on 4 vCPUs (AMD EPYC).", "a learned potential's quench of 6 small cells in LAMMPS (80 atoms): 193 s on 4 vCPUs (AMD EPYC).", "r²SCAN relaxation, 6 runs (78 to 80 atoms): 12 to 76 s each on 16 vCPUs (AMD EPYC, Intel Xeon).", "r²SCAN single point, 6 runs (78 to 80 atoms): 5 to 23 s each on 16 vCPUs (AMD EPYC, Intel Xeon).", "HSE06 single point, 6 runs (78 to 80 atoms): 12 to 49 s each on 16 vCPUs (AMD EPYC, Intel Xeon)."]}